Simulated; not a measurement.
{"property": "ideal tensile strength", "host": "HfS2", "host_structure": "1T", "load": "tension along [1 0 -1 0]", "series": ["Ideal strengths of 1T-HfS2", "The ideal strength of 1T crystals in tension along [1 0 -1 0]"], "definition": "The crystal is stretched along [1 0 -1 0], which is z, with its atoms and the other five stresses relaxed. The x axis is along [-1 2 -1 0]. The ideal strength is the first peak of the true stress against the engineering strain, along a path that keeps the cell's periodicity and the symmetry that the load leaves. It is an upper bound for a crystal with no defects, and real ones usually fail far below it.", "method": "r²SCAN+rVV10, rev-vdW-DF2 and optB88-vdW each relaxed the crystal and followed its own path, in VASP 6.6.1 (a patched build), in a cell of 3 atoms with 1,944 k-points and Gaussian smearing of 0.1 eV. All values are from plane waves to 600 eV and the PAW datasets Hf_sv_GW and S_h. Stresses were corrected for the basis's Pulay stress. An optimiser of ours relaxed whatever the load's symmetry leaves free, until what was left should change the stress by about 1% or 0.02 GPa, though a point, even the peak, can be some 6% high where the crystal is about to give way. The highest point was then nudged, within that symmetry, and relaxed again more tightly. A fall of under 2% or 0.03 GPa isn't counted as a peak. The peak is the highest calculated point, so its strain can be off by half a step, and its stress can be about 2% low. HSE06 is a single point at r²SCAN+rVV10's peak, on 144 k-points. Its stress is the slope of its energy along that path, with r²SCAN+rVV10's change to the finer mesh added, so it only estimates its own peak. It has no dispersion. The runs had no spin. r²SCAN+rVV10's path was tested near its highest stress, and further back if it was unstable there. The test took the phonons by finite displacements (Phonopy), at the 12 wavevectors of a supercell of 36 atoms with 24 k-points, and long waves in every direction from the elastic constants under that stress. It misses instabilities at other wavevectors, and any that has healed by that strain. Wavevectors are in the conventional cell's reciprocal vectors. A long wave's stiffness isn't given where a phonon at Γ is imaginary. Gaps are those on the k-mesh. There is no spin–orbit coupling, zero-point motion or temperature.", "known_errors": "On the cases calculated so far, the main method missed its check against published measurements, most of them taken from abstracts or at second hand: the limit in tension should be at least the strength of the best whiskers, nanowires and sheets, and was 2.4 times that at the median of 31 axes. But it was over 10% below in 5, mostly fcc metals along [1 1 0], whose measurements are themselves doubtful. Over all, the order was right in 84% of the pairs whose measurements differ by over 30%. In a sample of cases, a finer k-mesh with less smearing moved most peaks by under 1%, but several metals' by up to 7%. Where a curve pauses, the mesh can also decide whether that pause counts as the first peak, and so change the value severalfold. Single points in a second code, our DFT code, on the same structures gave most peak stresses within 2%, and all over 1 GPa within 6%. Where PBEsol's peak was estimated in the same way as HSE06's, as a test, it missed that functional's own by 1% at the median, but by over 10% in a few cases. ", "peak_stress_GPa": {"r2SCAN+rVV10": 18.1, "rev-vdW-DF2": 17.1, "optB88-vdW": 16.7, "HSE06": 17.7}, "agreement": "The methods span 1.4 GPa, or 8% of their mean size.", "strain_at_the_peak_percent": {"r2SCAN+rVV10": 22.5, "rev-vdW-DF2": 22.5, "optB88-vdW": 22.5}, "how_the_path_ends": {"r2SCAN+rVV10, rev-vdW-DF2 and optB88-vdW": "The stress passes through a smooth peak."}, "earlier_instability": "In r²SCAN+rVV10 the path becomes unstable at about 12.9% strain and 14.4 GPa, which is 80% of its highest stress, by a soft phonon at q = (0, 0.5, 0.5). Beyond that the crystal would leave this path. It may fail there, or turn into a less symmetric form that carries more, which wasn't followed.", "peak_stress_over_modulus_under_this_load_r2SCAN+rVV10": 0.124, "unstrained_crystal": {"space_group": "P-3m1 (164)", "conventional_cell_to_which_the_indices_refer": {"r2SCAN+rVV10": {"a_ang": 3.628, "c_ang": 5.874, "gamma": 120.0}, "rev-vdW-DF2": {"a_ang": 3.619, "c_ang": 5.846, "gamma": 120.0}, "optB88-vdW": {"a_ang": 3.64, "c_ang": 5.887, "gamma": 120.0}}, "modulus_under_this_load_from_the_elastic_constants_r2SCAN+rVV10_GPa": 146, "the_same_from_a_parabola_through_the_path's_first_three_points_r2SCAN+rVV10_GPa": 146, "structure_r2SCAN+rVV10": {"cell_ang": [[-1.814, 0.0, 3.142], [3.628, 0.0, 0.0], [0.0, 5.874, 0.0]], "atoms_ang": ["Hf 0.000 0.000 0.000", "S 1.814 1.437 1.047", "S 0.000 4.437 2.095"]}}, "path_r2SCAN+rVV10": {"columns": ["strain_percent", "stress_GPa", "energy_meV_per_atom", "volume_change_percent", "strain_along_x_percent", "strain_along_y_percent", "the_Hf–S_bond_that_stretches_most_ang", "space_between_layers_ang", "gap_eV"], "rows": ["0.0 | 0.0 | 0.0 | 0.0 | 0.0 | 0.0 | 2.54 | 3.0 | 1.32", "1.0 | 1.44 | 1.0 | 0.6 | -0.2 | -0.2 | 2.549 | 3.002 | 1.32", "2.5 | 3.51 | 6.2 | 1.6 | -0.4 | -0.5 | 2.564 | 3.004 | 1.31", "5.0 | 6.69 | 23.8 | 3.1 | -0.8 | -1.0 | 2.59 | 3.01 | 1.3", "7.5 | 9.57 | 51.6 | 4.7 | -1.0 | -1.6 | 2.619 | 3.01 | 1.3", "10.0 | 12.1 | 88.2 | 6.0 | -1.3 | -2.4 | 2.651 | 3.005 | 1.3", "12.5 | 14.2 | 132.1 | 7.3 | -1.4 | -3.2 | 2.688 | 2.992 | 1.27", "15.0 | 15.8 | 181.9 | 8.4 | -1.6 | -4.2 | 2.73 | 2.975 | 1.15", "17.5 | 17.1 | 235.8 | 9.5 | -1.8 | -5.1 | 2.776 | 2.957 | 1.04", "20.0 | 17.8 | 292.3 | 10.6 | -2.0 | -5.9 | 2.827 | 2.942 | 0.96", "22.5 | 18.1 | 349.8 | 11.8 | -2.2 | -6.7 | 2.88 | 2.931 | 0.9", "25.0 | 18.0 | 406.9 | 12.8 | -2.4 | -7.5 | 2.937 | 2.911 | 0.87", "27.5 | 17.5 | 462.3 | 13.8 | -2.6 | -8.4 | 3.0 | 2.888 | 0.86"]}, "tests_of_stability_r2SCAN+rVV10": {"columns": ["strain_percent", "lowest_phonon", "stiffness_of_the_softest_long_wave_GPa"], "rows": ["12.5 | 0.55 THz at q = (0, 0.5, 0.5) | 6.7", "15.0 | 1.32i THz at q = (0, 0.5, 0.5) | –", "17.5 | 2.33i THz at Γ | –", "20.0 | 3.14i THz at Γ | –"]}, "path_rev-vdW-DF2_strain_percent_and_stress_GPa": "0.0 0.0; 1.0 1.33; 2.5 3.26; 5.0 6.24; 7.5 8.89; 10.0 11.2; 12.5 13.2; 15.0 14.8; 17.5 16.0; 20.0 16.8; 22.5 17.1; 25.0 17.1; 27.5 16.6", "path_optB88-vdW_strain_percent_and_stress_GPa": "0.0 0.0; 1.0 1.32; 2.5 3.23; 5.0 6.16; 7.5 8.8; 10.0 11.1; 12.5 13.1; 15.0 14.6; 17.5 15.8; 20.0 16.4; 22.5 16.7; 25.0 16.6; 27.5 16.3", "at_the_highest_stress_r2SCAN+rVV10": {"space_group": "C2/m (12)", "stresses_xx_yy_zz_yz_xz_xy_GPa_tension_positive": [0.01, 0.02, 18.1, 0.01, 0.0, 0.0], "bonds_in_the_cell_with_their_lengths_unstrained_and_here_ang": ["2 Hf–S: 2.54 to 2.88", "4 Hf–S: 2.54 to 2.53"], "structure": {"cell_ang": [[-1.774, 0.0, 3.849], [3.548, 0.0, 0.0], [0.0, 5.482, 0.131]], "atoms_ang": ["Hf 0.000 0.000 0.000", "S 1.774 1.276 1.267", "S 0.000 4.206 2.712"]}}, "gaps_there_on_HSE06's_mesh_eV": {"HSE06": 1.41, "r2SCAN+rVV10": 0.9}, "run_times": ["r²SCAN+rVV10 relaxation of the crystal, in VASP (3 atoms): 694 s on 16 vCPUs (Intel Xeon).", "r²SCAN+rVV10 relaxations along the path, in VASP, 2 runs (3 atoms): 1,002 to 1,251 s each on 16 vCPUs (AMD EPYC, Intel Xeon).", "HSE06 single point at the peak, in VASP (3 atoms): 470 s on 32 vCPUs (AMD EPYC).", "r²SCAN+rVV10 single point at the peak, in VASP (3 atoms): 27 s on 16 vCPUs (AMD EPYC).", "r²SCAN+rVV10 phonons and stiffness of the unstrained crystal, in VASP (24 atoms): 2,181 s on 32 vCPUs (AMD EPYC).", "r²SCAN+rVV10 phonons and stiffness of the strained crystal, in VASP, 4 runs (36 atoms): 1,864 to 2,783 s each on 32 vCPUs (AMD EPYC, Intel Xeon).", "rev-vdW-DF2 relaxation of the crystal, in VASP (3 atoms): 163 s on 16 vCPUs (AMD EPYC).", "rev-vdW-DF2 relaxations along the path, in VASP (3 atoms): 1,001 s on 16 vCPUs (AMD EPYC).", "optB88-vdW relaxation of the crystal, in VASP (3 atoms): 194 s on 16 vCPUs (AMD EPYC).", "optB88-vdW relaxations along the path, in VASP (3 atoms): 1,141 s on 16 vCPUs (AMD EPYC)."]}